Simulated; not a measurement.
{"series": "Knocking Cl, kicked with any ligands of its own, off bare α-quartz SiO₂(0001), closed by siloxane bridges, along the normal, after a modification (added HCl)", "what_changes": "the coverage, and with it the site", "about": "These values are gathered from the members' own records, and the series may have further members that aren't given here. A pair of members is compared in the methods that have both. The methods disagree on it if two put it in opposite orders, each by more than any stated margin, and it's otherwise too close to tell if one is within that margin. Signs are counted likewise. A percentage is null where the mean size is within the margin. Agreement between methods doesn't show that they're right.", "quantities": [{"quantity": "the frozen removal energy, in eV", "methods_and_checks": ["In VASP, on few k-points. The energy to take the kicked atoms far away with every atom frozen, theirs and the slab's, as single points on the r²SCAN structure. The slab and the free atoms are each neutral, and each the lowest that a few starting spins led to. The other methods start from r²SCAN's electronic states, and only rVV10 has long-range dispersion. Nothing relaxes, so it's more than a desorption energy. It can't be measured."], "members": [{"member": "1 in the cell, or 0.7 per nm²: Cl from atom 127, with 1 bond to Si", "r²SCAN": 5.01, "r²SCAN+rVV10": 5.09, "PBEsol": 5.26, "RPBE": 4.74, "HSE06": 5.01}, {"member": "10 in the cell, or 7.0 per nm²: HCl from atom 133, with 0 bonds to the rest", "note": "Its own record lists doubts.", "r²SCAN": 0.26, "r²SCAN+rVV10": 0.35, "PBEsol": 0.31, "RPBE": 0.06, "HSE06": 0.2}], "agreement": {"margin": 0.1, "all methods": {"on_each_member's_sign": {"agree": 1, "disagree": 0, "too_close_to_tell": 1}, "on_each_pair's_order": {"agree": 1, "disagree": 0}}, "r²SCAN+rVV10 against r²SCAN": {"on_each_member's_sign": {"agree": 2, "disagree": 0}, "on_each_pair's_order": {"agree": 1, "disagree": 0}, "mean_difference": 0.085, "mean_absolute_difference_as_percent_of_the_mean_size": 3.2, "mean_absolute_difference_in_changes_between_members_as_percent_of_their_mean_size": 0.2}, "PBEsol against r²SCAN": {"on_each_member's_sign": {"agree": 2, "disagree": 0}, "on_each_pair's_order": {"agree": 1, "disagree": 0}, "mean_difference": 0.15, "mean_absolute_difference_as_percent_of_the_mean_size": 5.7, "mean_absolute_difference_in_changes_between_members_as_percent_of_their_mean_size": 4.2}, "RPBE against r²SCAN": {"on_each_member's_sign": {"agree": 1, "disagree": 0, "too_close_to_tell": 1}, "on_each_pair's_order": {"agree": 1, "disagree": 0}, "mean_difference": -0.235, "mean_absolute_difference_as_percent_of_the_mean_size": 8.9, "mean_absolute_difference_in_changes_between_members_as_percent_of_their_mean_size": 1.5}, "HSE06 against r²SCAN": {"on_each_member's_sign": {"agree": 2, "disagree": 0}, "on_each_pair's_order": {"agree": 1, "disagree": 0}, "mean_difference": -0.03, "mean_absolute_difference_as_percent_of_the_mean_size": 1.1, "mean_absolute_difference_in_changes_between_members_as_percent_of_their_mean_size": 1.3}}}]}